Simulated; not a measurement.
{"series": "Adsorption of compounds of Ru on bare α-MoO₃(010)", "what_changes": "the ligands", "about": "These values are gathered from the members' own records, and the series may have further members that aren't given here. A pair of members is compared in the methods that have both. The methods disagree on it if two put it in opposite orders, each by more than any stated margin, and it's otherwise too close to tell if one is within that margin. Signs are counted likewise. A percentage is null where the mean size is within the margin. Agreement between methods doesn't show that they're right.", "quantities": [{"quantity": "adsorption energy, in eV", "methods_and_checks": ["Plane-wave PAW DFT, with one adsorbate in a periodic slab's cell. A learned potential proposed the poses, r²SCAN+rVV10 relaxed the best, and the other functionals took its lowest structure, which they relaxed again on metals and left as it was elsewhere, so another form may be lower in them. Each value is for the lowest structure found in which the adsorbate stays whole, counted from the clean slab and the free adsorbate, and is negative for binding. A member that reacted in every start, or in effect in its lowest structure, is missing. Reactions weren't searched for and no barrier was calculated, so a member with no remark on a lower product may be only metastable too. Members can also differ in their cell, as each one's coverage shows, and unlike surfaces in their slab's thickness and in how fully they're ended."], "members": [{"member": "RuO4", "note": "0.8 per nm²; no bond to the surface; its class is unchecked against measurements", "r²SCAN+rVV10": -0.4, "rev-vdW-DF2": -0.23, "RPBE-D3": -0.32, "HSE06-D3": -0.38, "ωB97M-V": -0.37}, {"member": "RuCp2", "note": "0.8 per nm²; no bond to the surface; on a denser k-mesh than usual; this state may have a partly filled band, so its energy may depend more than usual on the coverage; its class is unchecked against measurements; its own record has a doubt", "r²SCAN+rVV10": -0.83, "rev-vdW-DF2": -0.77, "RPBE-D3": -0.77}, {"member": "Ru(chd)(CO)3", "note": "0.8 per nm²; no bond to the surface; its class is unchecked against measurements; its own record has a doubt", "r²SCAN+rVV10": -0.56, "rev-vdW-DF2": -0.46, "RPBE-D3": -0.48, "HSE06-D3": -0.48}, {"member": "Ru(dmbd)(CO)3", "note": "0.8 per nm²; no bond to the surface; its class is unchecked against measurements; its own record has a doubt", "r²SCAN+rVV10": -0.65, "rev-vdW-DF2": -0.5, "RPBE-D3": -0.52, "HSE06-D3": -0.58}, {"member": "Ru(C6H6)(chd)", "note": "0.8 per nm²; no bond to the surface; its class is unchecked against measurements; its own record has a doubt", "r²SCAN+rVV10": -1.35, "rev-vdW-DF2": -1.13, "RPBE-D3": -1.07, "HSE06-D3": -1.13}, {"member": "Ru(EtCp)2", "note": "0.8 per nm²; no bond to the surface; on a denser k-mesh than usual; this state may have a partly filled band, so its energy may depend more than usual on the coverage; its class is unchecked against measurements; its own record has a doubt", "r²SCAN+rVV10": -1.11, "rev-vdW-DF2": -1.03, "RPBE-D3": -1.03}, {"member": "Ru(EtCp)(dmpd)", "note": "0.8 per nm²; no bond to the surface; its class is unchecked against measurements; its own record has a doubt", "r²SCAN+rVV10": -1.12, "rev-vdW-DF2": -1.02, "RPBE-D3": -1.02, "HSE06-D3": -0.84}], "agreement": {"margin": 0.05, "all methods": {"on_each_member's_sign": {"agree": 7, "disagree": 0}, "on_each_pair's_order": {"agree": 17, "disagree": 0, "too_close_to_tell": 4}}, "rev-vdW-DF2 against r²SCAN+rVV10": {"on_each_member's_sign": {"agree": 7, "disagree": 0}, "on_each_pair's_order": {"agree": 19, "disagree": 0, "too_close_to_tell": 2}, "mean_difference": 0.126, "mean_absolute_difference_as_percent_of_the_mean_size": 14.6, "mean_absolute_difference_in_changes_between_members_as_percent_of_their_mean_size": 16.0}, "RPBE-D3 against r²SCAN+rVV10": {"on_each_member's_sign": {"agree": 7, "disagree": 0}, "on_each_pair's_order": {"agree": 17, "disagree": 0, "too_close_to_tell": 4}, "mean_difference": 0.116, "mean_absolute_difference_as_percent_of_the_mean_size": 13.5, "mean_absolute_difference_in_changes_between_members_as_percent_of_their_mean_size": 17.6}, "HSE06-D3 against r²SCAN+rVV10": {"on_each_member's_sign": {"agree": 5, "disagree": 0}, "on_each_pair's_order": {"agree": 10, "disagree": 0}, "mean_difference": 0.134, "mean_absolute_difference_as_percent_of_the_mean_size": 16.4, "mean_absolute_difference_in_changes_between_members_as_percent_of_their_mean_size": 27.2}}}]}